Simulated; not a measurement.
{"series": "Local modes of O_P–Si_In in zinc-blende InP, by charge", "what_changes": "the charge", "about": "These values are gathered from the members' own records, and the series may have further members that aren't given here. A pair of members is compared in the methods that have both. The methods disagree on it if two put it in opposite orders, each by more than any stated margin, and it's otherwise too close to tell if one is within that margin. Signs are counted likewise. A percentage is null where the mean size is within the margin. Agreement between methods doesn't show that they're right.", "quantities": [{"quantity": "the harmonic wavenumber of the highest local vibrational mode of the defect's light atoms and their neighbours, in cm⁻¹", "methods_and_checks": ["Plane-wave PAW DFT in VASP, by finite displacements, in cells of 64 to 224 sites. Each method relaxes the defect itself, on one fixed lattice. A mode counts as local only outside the host's phonon bands, so a defect with none may still vibrate faster than one whose mode lies in a gap between them. Another method's value is for the mode that is highest in r²SCAN, though it may not be that method's own highest. It's r²SCAN's value times their ratio, which may be from a smaller cell or fewer k-points. A small v is a vacancy. For modes of heavier atoms, r²SCAN passed a check against 45 measured lines in semiconductors, with none in an oxide. It found no mode for one. Its harmonic values of the rest were 2.0% off on average and 9% at worst, and its changes between defects in one host were 8% off, with the right sign in 269 of the 270 that were over 3%. HSE06 was about 2% off, and PBEsol and RPBE 3 to 4% too low."], "members": [{"member": "0", "note": "In r²SCAN it lies 158% above the host's phonon bands. The light atom with the largest share is O (63%), which is nearest to Si at 1.62 Å and In at 2.27 Å.", "r²SCAN": 882.0, "HSE06": 903.0, "PBEsol": 836.0, "RPBE": 831.0}, {"member": "+2", "note": "In r²SCAN it lies 154% above the host's phonon bands. The light atom with the largest share is O (63%), which is nearest to Si at 1.62 Å and In at 2.27 Å.", "r²SCAN": 867.0, "HSE06": 888.0, "PBEsol": 850.0, "RPBE": 816.0}], "agreement": {"margin": 10.0, "all methods": {"on_each_member's_sign": {"agree": 2, "disagree": 0}, "on_each_pair's_order": {"agree": 0, "disagree": 1}}, "HSE06 against r²SCAN": {"on_each_member's_sign": {"agree": 2, "disagree": 0}, "on_each_pair's_order": {"agree": 1, "disagree": 0}, "mean_difference": 21.0, "mean_absolute_difference_as_percent_of_the_mean_size": 2.4, "mean_absolute_difference_in_changes_between_members_as_percent_of_their_mean_size": 0.0}, "PBEsol against r²SCAN": {"on_each_member's_sign": {"agree": 2, "disagree": 0}, "on_each_pair's_order": {"agree": 0, "disagree": 1}, "mean_difference": -31.5, "mean_absolute_difference_as_percent_of_the_mean_size": 3.6, "mean_absolute_difference_in_changes_between_members_as_percent_of_their_mean_size": 193.3}, "RPBE against r²SCAN": {"on_each_member's_sign": {"agree": 2, "disagree": 0}, "on_each_pair's_order": {"agree": 1, "disagree": 0}, "mean_difference": -51.0, "mean_absolute_difference_as_percent_of_the_mean_size": 5.8, "mean_absolute_difference_in_changes_between_members_as_percent_of_their_mean_size": 0.0}}}]}